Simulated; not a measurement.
{"formula": "BiCu3S4", "space_group": "I-42m", "property": "phonon spectrum", "method": {"name": "harmonic phonons by finite displacements in r²SCAN", "program": "The DFT code for the forces and phonopy 4.13 for the interpolation, with our own scripts for the force constants and sums", "known_error": "In our tests on crystals that r²SCAN makes metals without moments, the entropy at 298 K was typically 2% from the measured one and at worst 13% too low (13 crystals), the highest optical frequency at Γ, without any longitudinal shift, typically 4% and at worst 14% (14), and the zone's boundary wasn't tested."}, "notes": ["The force constants are from frozen waves at 4 distinct wavevectors, on a superlattice that is at least 10 Å across.", "The electrons are smeared by 0.15 eV, which weakens any anomaly that comes from the Fermi surface.", "The sums over the modes are given whether or not the crystal survives to each temperature, and leave out anharmonicity, thermal expansion and the electrons' part.", "The k-points can move a metal's low modes far: in our tests a denser mesh raised one by half in one metal, and made a large imaginary one real in another.", "An instability that the Fermi surface causes between the calculated wavevectors could be missed, as could a weak one to a uniform strain.", "The Debye temperature is that of a Debye spectrum with the same mean frequency, and can lie far from the usual one, which rests on the sound waves.", "The dispersion's lines are in the reciprocal axes of the conventional cell, and run from Γ up to the wave that doubles the primitive cell. A point with * is interpolated, which is least sure for the lowest branches, and can make a real mode imaginary.", "Wavevectors q are in the reciprocal axes of the conventional cell.", "The vibrations are calculated without spin–orbit coupling, which can shift them with such heavy atoms."], "values": {"has_imaginary_modes": false, "highest_frequency_cm-1": 311, "optical_frequencies_at_gamma_cm-1": [69, 69, 78, 93, 93, 99, 150, 150, 154, 241, 242, 242, 244, 244, 257, 273, 277, 279, 286, 286, 295], "frequencies_at_zone_boundary_cm-1": {"q = (0, 0, 1)": [33, 33, 48, 66, 66, 81, 81, 86, 115, 122, 156, 156, 223, 223, 233, 250, 265, 265, 268, 276, 276, 285, 289, 302], "q = (1/2, 1/2, 0)": [42, 44, 48, 63, 65, 68, 79, 92, 132, 134, 136, 157, 224, 228, 230, 248, 252, 255, 257, 259, 282, 283, 294, 311], "q = (1/2, 0, 1/2)": [46, 53, 54, 69, 81, 83, 92, 98, 120, 132, 143, 146, 225, 228, 235, 245, 259, 263, 263, 273, 275, 286, 296, 296]}, "dispersion_cm-1": {"(ζ, 0, 0)": {"ζ = 0": [0, 0, 0, 69, 69, 78, 93, 93, 99, 150, 150, 154, 241, 242, 242, 244, 244, 257, 273, 277, 279, 286, 286, 295], "ζ = 1/4*": [27, 30, 54, 68, 77, 80, 88, 94, 101, 145, 147, 152, 231, 239, 241, 241, 256, 259, 266, 273, 281, 287, 290, 293], "ζ = 1/2*": [43, 53, 55, 68, 83, 87, 91, 96, 117, 135, 140, 148, 226, 229, 237, 237, 258, 260, 272, 273, 282, 283, 289, 299], "ζ = 3/4*": [42, 48, 55, 72, 72, 78, 87, 88, 120, 126, 148, 152, 222, 228, 231, 242, 262, 264, 273, 276, 278, 285, 286, 301], "ζ = 1": [33, 33, 48, 66, 66, 81, 81, 86, 115, 122, 156, 156, 223, 223, 233, 250, 265, 265, 268, 276, 276, 285, 289, 302]}, "(ζ, ζ, 0)": {"ζ = 0": [0, 0, 0, 69, 69, 78, 93, 93, 99, 150, 150, 154, 241, 242, 242, 244, 244, 257, 273, 277, 279, 286, 286, 295], "ζ = 1/8*": [18, 21, 41, 68, 71, 80, 89, 94, 100, 147, 149, 154, 233, 240, 241, 246, 251, 258, 269, 275, 280, 287, 289, 293], "ζ = 1/4*": [32, 42, 54, 66, 73, 81, 90, 96, 100, 140, 145, 155, 228, 234, 234, 249, 253, 261, 267, 267, 280, 287, 293, 296], "ζ = 3/8*": [43, 46, 50, 62, 72, 73, 80, 95, 118, 136, 141, 156, 224, 230, 233, 250, 253, 254, 258, 268, 279, 285, 294, 306], "ζ = 1/2": [42, 44, 48, 63, 65, 68, 79, 92, 132, 134, 136, 157, 224, 228, 230, 248, 252, 255, 257, 259, 282, 283, 294, 311]}, "(0, 0, ζ)": {"ζ = 0": [0, 0, 0, 69, 69, 78, 93, 93, 99, 150, 150, 154, 241, 242, 242, 244, 244, 257, 273, 277, 279, 286, 286, 295], "ζ = 1/4*": [15, 15, 31, 68, 68, 76, 92, 92, 97, 151, 151, 152, 236, 236, 242, 250, 250, 252, 271, 280, 281, 285, 285, 296], "ζ = 1/2*": [27, 27, 53, 66, 66, 78, 88, 88, 93, 146, 153, 153, 229, 229, 243, 245, 257, 257, 269, 282, 282, 284, 285, 299], "ζ = 3/4*": [32, 32, 51, 65, 65, 83, 83, 88, 97, 135, 155, 155, 225, 225, 235, 248, 262, 262, 268, 278, 278, 285, 288, 301], "ζ = 1": [33, 33, 48, 66, 66, 81, 81, 86, 115, 122, 156, 156, 223, 223, 233, 250, 265, 265, 268, 276, 276, 285, 289, 302]}}, "density_of_states": {"bin_width_cm-1": 20, "percent_of_modes": [0, 3, 9, 11, 11, 2, 5, 9, 0, 0, 0, 12, 11, 12, 13, 2]}, "mean_frequency_cm-1": 176, "mean_frequency_by_element_cm-1": {"Bi": 83, "Cu": 127, "S": 236}, "debye_temperature_of_the_mean_frequency_K": 338, "widest_gap_cm-1": 64, "branch_groups": [{"branches": 12, "range_cm-1": [0, 157], "kinetic_energy_percent": {"Cu": 64, "Bi": 22, "S": 14}}, {"branches": 12, "range_cm-1": [221, 311], "kinetic_energy_percent": {"S": 86, "Cu": 11}}], "zero_point_energy_meV_per_atom": 32.7, "vibrational_free_energy_meV_per_atom": {"50 K": 32, "100 K": 27, "200 K": 7, "298 K": -24, "600 K": -161, "1000 K": -402}, "vibrational_entropy_J_per_K_mol_atoms": {"50 K": 5.0, "100 K": 12.8, "200 K": 25.7, "298 K": 34.6, "600 K": 51.3, "1000 K": 63.9}, "isochoric_heat_capacity_J_per_K_mol_atoms": {"50 K": 7.9, "100 K": 15.0, "200 K": 21.3, "298 K": 23.2, "600 K": 24.5, "1000 K": 24.8}, "isochoric_specific_heat_at_298_K_J_per_g_K": 0.351, "mean_on_site_force_constant_N_per_m": {"Bi": 138, "Cu": 75, "S": 115}, "rms_displacement_along_one_axis_at_298_K_Å": {"Bi": 0.116, "Cu": 0.125, "S": 0.117}, "rms_displacement_along_one_axis_at_0_K_Å": {"Bi": 0.038, "Cu": 0.052, "S": 0.054}, "rms_displacement_by_axis_at_298_K_Å": {"Bi": {"c": 0.119, "perpendicular to c": 0.114}, "Cu": {"c": 0.125, "perpendicular to c": 0.124}, "S": {"c": 0.116, "perpendicular to c": 0.117}}}, "structure": {"cell": {"a": 5.478, "c": 10.772}, "sites": [["Bi", "2a", 0, 0, 0], ["Cu", "2b", 0, 0, 0.5], ["Cu", "4d", 0, 0.5, 0.25], ["S", "8i", 0.2212, 0.2212, 0.3613]], "relaxed_in": "r²SCAN", "starting_structure": "a guess, made by putting other elements into another crystal's structure, and relaxing or resizing it with learned potentials"}, "ground_state": {"method": "r²SCAN", "program": "dft", "energy_above_hull_meV_per_atom": 35, "magnetic_order": "none"}, "notes_on_the_results": {"notes": ["The zone's boundary is listed only where a wave doubles the cell. The softest mode there has 44% of its kinetic energy on Bi, 28% on S and 27% on Cu, and moves the atoms mostly perpendicular to c."]}, "run_times": {"this_property": ["r²SCAN single point (8 atoms, 600 k-points): 24 s on 4 vCPUs (AMD EPYC).", "r²SCAN single point, 34 runs: from 21 s (8 atoms, 600 k-points) to 62 s (16 atoms, 300 k-points) on 16 vCPUs (AMD EPYC), summing to 24 min.", "phonopy, phonon spectrum and thermal properties from given force constants (8 atoms): 1 s on 4 vCPUs (AMD EPYC).", "phonopy, phonon density of states from given force constants (8 atoms): 2 s on 4 vCPUs (AMD EPYC).", "phonopy, phonon dispersion from given force constants (8 atoms): 2 s on 4 vCPUs (AMD EPYC).", "Together these used 6.3 vCPU-hours."]}}